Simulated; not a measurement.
{"material": "Cmcm La₃TaO₇(110) on Cmcm AgCuS(100)", "family": "junctions of semiconductors and insulators", "design": {"substrate": "AgCuS", "film": "La3TaO7", "fit": 1}, "method": "One abrupt interface between two stoichiometric slabs in vacuum, at 0 K, with the film strained to the substrate. Indices are on the axes of each space group's standard setting. Each crystal was relaxed beforehand in r²SCAN+rVV10 in VASP. The learned potential PET-MAD ranked its faces and endings, and with D3 chose the arrangement, and but for magnetic metals and some other magnets set the film's thinning and inner displacements and each slab's far face, which DFT holds as they are. r²SCAN+rVV10 in our DFT code (PAW, 480 eV, dipole correction) relaxed up to 6 Å on each side of the interface, and the same atoms of each slab alone, for up to three pairs of endings. The values are those of the pair with the highest work of separation less the cost of its two cuts, which is the potential's less what the bare slabs gain in DFT. Band edges are those of the unstrained bulk crystals in HSE06, plus any spin–orbit shift from r²SCAN in VASP, lined up by the atoms' potentials in each slab's middle, and followed to the interface along any field there.", "check_against_measurements": {"summary": "The valence offsets were compared with published measurements on 103 pairs, whatever face was measured, and the conduction offsets on 40, many of them derived from measured gaps. They were 0.91 and 0.93 eV off (root mean square). Half of the valence offsets were within 0.38 eV, but 19 missed by over 1 eV, and the worst by 3.9 eV. Sorted afterwards, those with a face that is said to be made neutral by a partly filled plane, or with a warning of a field, did no better than predicting no change, and those with a gap of over 6 eV were about 1.2 eV off. The work and the dipole are unchecked. About a fifth of the library was added after this comparison: most of its magnets, ordered alloys and semimetals, every crystal of over 24 atoms, and those with Pr, Nd or a noble gas.", "properties": {"valence offset": {"bar": "missed, with a mean error in a change of 0.92 eV, against a bar of 0.35 and 1.76 for predicting no change", "least_change_taken_as_resolved": "0.95 eV"}, "conduction offset": {"bar": "missed, with a mean error in a change of 0.70 eV, against a bar of 0.35 and 1.42 for predicting no change", "least_change_taken_as_resolved": "0.95 eV"}}}, "warnings": ["Nothing tests how far the two crystals would react in time, or whether this interface could be grown. Other faces, endings or oxygen contents can give very different values."], "caution": "Some of these results are doubtful; see the notes after them.", "substrate": {"formula": "AgCuS", "space_group": "Cmcm", "lattice_lengths_A": [3.934, 6.718, 8.112], "face": "(100)", "cells_in_the_ending": 1, "outer_planes_before_relaxing": "Ag₂Cu₂S₂, Ag₂Cu₂S₂ at 2.0 Å", "on_the_relaxed_bare_face": "each element's outermost atom lies at a depth of 0.0 Å for S, 0.6 Å for Ag and 1.0 Å for Cu", "hse06_gap_eV": 1.13, "r2scan_rvv10_gap_without_spin_orbit_coupling_eV": 0.47, "spin_orbit_coupling_included": true, "bare_ionisation_energy_eV": 5.38, "bare_electron_affinity_eV": 4.25}, "film": {"formula": "La3TaO7", "space_group": "Cmcm", "lattice_lengths_A": [11.17, 7.529, 7.749], "face": "(110)", "cells_in_the_ending": 1, "outer_planes_before_relaxing": "La, LaO at 0.6 Å, O₃ at 1.1 Å, LaO₃ at 2.8 Å (the cut goes through a plane of La₂, and leaves it partly filled, with La)", "on_the_relaxed_bare_face": "each element's outermost atom lies at a depth of 0.0 Å for La, 0.3 Å for O and 2.8 Å for Ta", "note": "The lattice lengths are the unstrained crystal's, and the bare levels the strained film's.", "hse06_gap_eV": 4.93, "r2scan_rvv10_gap_without_spin_orbit_coupling_eV": 3.94, "spin_orbit_coupling_included": true, "bare_ionisation_energy_eV": 4.86, "bare_electron_affinity_eV": -0.06}, "fit": "1 cell of La₃TaO₇(110) on 1 of AgCuS(100), with [1-10] along [010], in 54.5 Å² and 138 atoms; the film is strained by +4.7% and −0.3% in the plane and −1.5% along its normal", "values": {"valence_offset_eV": -1.52, "conduction_offset_eV": 2.28, "work_of_separation_J_per_m2": 1.03, "shortest_distance_across_A": 1.83, "interface_dipole_eV": -2.04, "alignment": "straddling (type I), with the lower conduction edge in AgCuS and the higher valence edge in AgCuS"}, "standard_errors": {}, "definitions": {"valence_offset_eV": "The film's valence edge less the substrate's.", "conduction_offset_eV": "The film's conduction edge less the substrate's.", "work_of_separation_J_per_m2": "The energy to part the interface into two relaxed slabs, with the film still strained.", "shortest_distance_across_A": "The shortest distance between an atom of the substrate and one of the film.", "interface_dipole_eV": "How far joining raises the film's levels against the substrate's, from where a common vacuum level puts them."}, "search": ["the learned potential PET-MAD, with D3's dispersion, relaxed 30 placings of 3 pairs of endings, and has a work of separation of 1.13 J/m² for this one", "AgCuS ends, before relaxing and in one cell of its face, in Ag₂Cu₂S₂, Ag₂Cu₂S₂ at 2.0 Å", "La₃TaO₇ ends, before relaxing and in one cell of its face, in La, LaO at 0.6 Å, O₃ at 1.1 Å, LaO₃ at 2.8 Å (the cut goes through a plane of La₂, and leaves it partly filled, with La)"], "other_endings": ["in the same DFT with La₃TaO₇ ending in O, La at 0.7 Å, La at 1.1 Å, O₃ at 1.8 Å (the cut goes through a plane of La₂, and leaves it partly filled, with La), which ranks 0.15 J/m² behind: valence offset −1.47 eV, conduction offset +2.33 eV, dipole −1.10 eV and work of separation 0.80 J/m², with a bare ionisation energy of 5.75 eV for La₃TaO₇ and O–Cu nearest across (its joined cell's furthest atom, of Cu, moved 0.87 Å)", "in the same DFT with La₃TaO₇ ending in O, La at 0.5 Å, La at 1.0 Å, O at 1.6 Å (the cut goes through a plane of O₃, and leaves it partly filled, with O), which ranks 0.33 J/m² behind: valence offset −1.32 eV, conduction offset +2.48 eV, dipole −1.36 eV and work of separation 0.76 J/m², with a bare ionisation energy of 5.34 eV for La₃TaO₇ and O–Cu nearest across (its joined cell's furthest atom, of O, moved 0.97 Å; less sure, for a field in a slab)"], "bonding": "shortest distance across 1.83 Å (O–Cu, the film's atom first); contacts within 1.17 times their covalent radii and 0.7 Å of both atoms' shortest: O–Cu 1.8 per nm² at 1.83 Å, O–Ag 1.8 per nm² at 2.19 Å, La–S 7.3 per nm² at 3.00–3.56 Å, La–Ag 1.8 per nm² at 3.35 Å, La–Cu 1.8 per nm² at 3.69 Å", "structure": {"cell_A": [[6.718, 0.0, 0.0], [0.0, 8.112, 0.0], [0.0, 0.0, 56.0]], "symbols": "Ag Ag Cu Cu S S Ag Ag Cu Cu S S Ag Ag Cu Cu S S Ag Ag Cu Cu S S Ag Ag Cu Cu S S Ag Ag Cu Cu S S Ag Ag Cu Cu S S Ag Ag Cu Cu S S Ag Ag Cu Cu S S Ag Ag Cu Cu S S Ag Ag Cu Cu S S Ag Ag Cu Cu S S La La O O O O O O O La Ta Ta La O O O O O O O La La La La O O O O O O O La Ta Ta La O O O O O O O La La La La O O O O O O O La Ta Ta La O O O O O O O La La", "substrate_atoms": 72, "positions_from_the_learned_potential_A": [[3.38, 4.06, 7.83], [3.35, 8.11, 7.85], [0.24, 6.07, 8.26], [6.48, 2.03, 8.26], [2.16, 6.08, 7.3], [4.56, 2.02, 7.31], [6.67, 4.05, 9.93], [0.05, 8.1, 9.91], [2.53, 6.08, 9.51], [4.18, 2.03, 9.51], [5.28, 6.11, 9.62], [1.44, 2.05, 9.64], [3.36, 4.06, 11.45], [3.37, 8.11, 11.43], [6.36, 6.09, 11.62], [0.34, 2.03, 11.63], [1.97, 6.09, 11.65], [4.74, 2.03, 11.65], [0.0, 4.06, 13.59], [0.0, 0.0, 13.59], [3.08, 6.08, 13.59], [3.64, 2.03, 13.59], [5.36, 6.08, 13.59], [1.36, 2.03, 13.59], [3.36, 4.06, 15.56], [3.36, 0.0, 15.56], [6.44, 6.08, 15.56], [0.28, 2.03, 15.56], [2.0, 6.08, 15.56], [4.72, 2.03, 15.56], [0.0, 4.06, 17.53], [0.0, 0.0, 17.53], [3.08, 6.08, 17.53], [3.64, 2.03, 17.53], [5.36, 6.08, 17.53], [1.36, 2.03, 17.53], [3.36, 4.06, 19.49], [3.36, 0.0, 19.49], [6.44, 6.08, 19.49], [0.28, 2.03, 19.49], [2.0, 6.08, 19.49], [4.72, 2.03, 19.49], [0.0, 4.06, 21.46], [0.0, 0.0, 21.46], [3.08, 6.08, 21.46], [3.64, 2.03, 21.46], [5.36, 6.08, 21.46], [1.36, 2.03, 21.46], [3.36, 4.06, 23.43], [3.36, 0.0, 23.43], [6.44, 6.08, 23.43], [0.28, 2.03, 23.43], [2.0, 6.08, 23.43], [4.72, 2.03, 23.43], [6.62, 4.14, 25.25], [0.43, 7.93, 25.44], [2.39, 5.87, 25.58], [3.65, 2.01, 25.42], [5.18, 6.26, 25.24], [1.37, 2.1, 25.36], [4.32, 4.23, 26.97], [2.94, 8.06, 27.21], [5.52, 6.89, 27.3], [0.3, 2.14, 27.29], [2.54, 5.74, 27.76], [4.7, 1.77, 27.42], [0.19, 4.8, 27.98], [1.63, 0.38, 29.87], [4.37, 7.16, 30.22], [2.85, 2.4, 28.35], [6.27, 6.99, 29.33], [0.96, 2.72, 29.34], [2.44, 1.21, 48.7], [5.68, 6.83, 48.14], [1.2, 2.82, 48.39], [1.14, 7.47, 48.22], [4.38, 5.01, 47.86], [4.7, 0.81, 47.93], [4.11, 7.06, 46.08], [2.47, 4.76, 45.72], [2.57, 1.28, 46.28], [0.68, 3.12, 46.23], [4.5, 0.9, 45.92], [4.36, 4.92, 45.96], [1.56, 7.07, 45.89], [6.37, 5.49, 46.13], [6.42, 0.72, 45.68], [4.78, 2.99, 45.74], [4.5, 5.2, 43.97], [4.24, 0.82, 43.99], [0.98, 2.98, 43.88], [1.23, 7.09, 43.57], [3.32, 3.03, 43.35], [6.66, 1.0, 42.92], [6.66, 5.06, 42.92], [3.28, 7.09, 42.48], [5.38, 3.03, 42.27], [5.56, 7.09, 41.99], [2.4, 4.84, 41.78], [2.39, 1.23, 41.78], [1.81, 7.09, 40.18], [0.1, 4.83, 40.22], [0.1, 1.23, 40.23], [4.98, 3.03, 39.98], [2.04, 1.01, 39.84], [2.04, 5.06, 39.84], [5.82, 7.09, 39.7], [3.98, 5.29, 39.45], [3.98, 0.78, 39.46], [2.27, 3.03, 39.51], [1.69, 5.29, 37.9], [1.68, 0.78, 37.91], [5.24, 3.03, 37.69], [5.43, 7.09, 37.41], [0.8, 3.03, 37.2], [4.14, 1.0, 36.77], [4.14, 5.06, 36.77], [0.76, 7.09, 36.33], [2.82, 3.08, 36.08], [3.07, 7.03, 35.83], [6.56, 4.9, 35.73], [6.45, 1.12, 35.85], [6.02, 7.02, 33.96], [4.37, 4.84, 34.13], [4.31, 1.2, 34.32], [2.66, 2.98, 33.78], [6.35, 1.14, 33.85], [6.28, 5.07, 33.8], [3.42, 7.18, 33.54], [1.51, 5.37, 33.38], [1.47, 0.66, 33.7], [0.09, 3.0, 33.87], [6.11, 4.66, 31.86], [5.67, 1.16, 32.04], [3.11, 3.55, 31.53], [2.83, 7.13, 31.19], [5.08, 2.87, 30.77], [1.57, 5.2, 30.99]], "relaxed_positions_A": [[3.38, 4.06, 7.83], [3.35, 8.11, 7.85], [0.24, 6.07, 8.26], [6.48, 2.03, 8.26], [2.16, 6.08, 7.3], [4.56, 2.02, 7.31], [6.67, 4.05, 9.93], [0.05, 8.1, 9.91], [2.53, 6.08, 9.51], [4.18, 2.03, 9.51], [5.28, 6.11, 9.62], [1.44, 2.05, 9.64], [3.36, 4.06, 11.45], [3.37, 8.11, 11.43], [6.36, 6.09, 11.62], [0.34, 2.03, 11.63], [1.97, 6.09, 11.65], [4.74, 2.03, 11.65], [0.0, 4.06, 13.59], [0.0, 0.0, 13.59], [3.08, 6.08, 13.59], [3.64, 2.03, 13.59], [5.36, 6.08, 13.59], [1.36, 2.03, 13.59], [3.36, 4.06, 15.56], [3.36, 0.0, 15.56], [6.44, 6.08, 15.56], [0.28, 2.03, 15.56], [2.0, 6.08, 15.56], [4.72, 2.03, 15.56], [0.0, 4.06, 17.53], [0.0, 0.0, 17.53], [3.08, 6.08, 17.53], [3.64, 2.03, 17.53], [5.36, 6.08, 17.53], [1.36, 2.03, 17.53], [3.36, 4.06, 19.49], [3.36, 0.0, 19.49], [6.44, 6.08, 19.49], [0.28, 2.03, 19.49], [2.0, 6.08, 19.49], [4.72, 2.03, 19.49], [0.0, 4.06, 21.46], [0.0, 0.0, 21.46], [3.08, 6.08, 21.46], [3.64, 2.03, 21.46], [5.36, 6.08, 21.46], [1.36, 2.03, 21.46], [3.36, 4.06, 23.43], [3.36, 0.0, 23.43], [6.44, 6.08, 23.43], [0.28, 2.03, 23.43], [2.0, 6.08, 23.43], [4.72, 2.03, 23.43], [6.66, 4.23, 25.42], [0.61, 7.94, 25.38], [2.65, 6.05, 25.51], [3.63, 2.02, 25.4], [5.24, 6.3, 25.28], [1.35, 2.18, 25.38], [4.24, 4.2, 27.05], [3.37, 7.81, 28.0], [5.83, 6.81, 27.29], [0.27, 2.08, 27.33], [2.36, 5.65, 27.62], [4.7, 1.73, 27.35], [0.02, 4.61, 28.27], [1.71, 0.35, 30.32], [4.57, 7.16, 30.41], [2.96, 2.26, 28.51], [6.39, 6.93, 29.36], [1.03, 2.54, 29.4], [2.62, 1.01, 48.85], [5.86, 6.64, 48.29], [1.39, 2.62, 48.54], [1.33, 7.28, 48.38], [4.56, 4.81, 48.01], [4.88, 0.61, 48.08], [4.29, 6.87, 46.23], [2.66, 4.56, 45.88], [2.75, 1.09, 46.43], [0.86, 2.92, 46.38], [4.68, 0.71, 46.07], [4.54, 4.72, 46.12], [1.74, 6.87, 46.04], [6.55, 5.3, 46.28], [6.6, 0.52, 45.83], [4.96, 2.8, 45.9], [4.68, 5.0, 44.13], [4.42, 0.63, 44.14], [1.16, 2.79, 44.03], [1.41, 6.9, 43.72], [3.51, 2.84, 43.5], [6.84, 0.81, 43.07], [6.84, 4.87, 43.07], [3.46, 6.9, 42.63], [5.56, 2.84, 42.42], [5.74, 6.9, 42.15], [2.58, 4.64, 41.93], [2.58, 1.04, 41.93], [1.99, 6.9, 40.33], [0.28, 4.64, 40.38], [0.28, 1.04, 40.38], [5.16, 2.84, 40.13], [2.22, 0.81, 39.99], [2.22, 4.87, 39.99], [6.0, 6.9, 39.86], [4.16, 5.1, 39.6], [4.16, 0.58, 39.61], [2.45, 2.84, 39.66], [1.87, 5.09, 38.05], [1.87, 0.59, 38.06], [5.42, 2.84, 37.84], [5.61, 6.9, 37.57], [0.98, 2.84, 37.35], [4.32, 0.81, 36.92], [4.32, 4.87, 36.92], [0.94, 6.9, 36.48], [3.01, 2.9, 36.2], [3.23, 6.85, 35.95], [6.84, 4.6, 35.76], [6.66, 0.98, 35.9], [6.23, 6.84, 34.17], [4.55, 4.67, 34.21], [4.47, 1.04, 34.43], [2.76, 2.82, 33.93], [6.49, 0.87, 33.94], [6.44, 4.91, 33.89], [3.59, 7.03, 33.68], [1.71, 5.13, 33.45], [1.65, 0.52, 33.75], [0.04, 2.77, 33.58], [6.29, 4.73, 31.9], [5.75, 0.63, 32.14], [3.29, 3.31, 31.64], [2.99, 6.98, 31.31], [5.39, 2.68, 31.25], [1.8, 5.03, 31.08]], "largest_force_eV_per_A": 0.062}, "notes_on_the_results": {"warnings": ["La₃TaO₇'s bare levels, and so the dipole, are those of its partly filled plane, and may be far from a real surface's. So may the line-up, where the crystals hardly bond.", "The joined cell has rearranged, moving an atom of Cu in AgCuS by 2.1 Å, and another search could end elsewhere.", "The crystals have begun to react or mix, and the values include that. These atoms have lost at least half of their shortest bonds to their own crystal, and are bonded to the other: 1 Cu of AgCuS (from S to O)."]}, "run_times": ["structure search with the learned potential PET-MAD and D3 (138 atoms): 643 s on 16 vCPUs (AMD EPYC).", "r²SCAN+rVV10 potentials and edges of a bulk crystal in our DFT code, 2 runs (6 to 22 atoms): 7 to 9 s each on 16 vCPUs (AMD EPYC).", "HSE06 band edges of a bulk crystal in our DFT code (6 atoms): 13 s on 16 vCPUs (AMD EPYC).", "HSE06 band edges of a bulk crystal in our DFT code (22 atoms): 7 s on 60 vCPUs (AMD EPYC).", "r²SCAN+rVV10 relaxation of a slab in our DFT code, 7 runs (66 to 138 atoms): 74 to 2,387 s each on 16 vCPUs (AMD EPYC, Intel Xeon).", "r²SCAN+rVV10 single point of a slab in our DFT code, 7 runs (66 to 138 atoms): 54 to 562 s each on 16 vCPUs (AMD EPYC, Intel Xeon)."]}